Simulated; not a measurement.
{"reaction": "AlCl3 + SiCl3 → AlCl2 + SiCl4", "what": "Abstraction in the gas: SiCl3 takes Cl from Al.", "about": "One reaction of two uncharged molecules in the gas. The first is a precursor for atomic layer or chemical vapour deposition, a fragment of one or the product of its earlier exchanges, and the other a co-reactant, etchant, by-product or radical that it may meet. Such reactions run where doses overlap, and are only analogues of those on a surface. The reaction was listed by rule, so the same pair may react faster in another way, and its molecules may never have been made. Each is taken as a monomer, though some, such as BH3 and many of Al's, dimerise. Formulas show which atoms are joined, and no multiple bonds.", "method": {"program": "PySCF 2.15.1, in Gaussian basis sets with density fitting. Elements beyond Kr have scalar-relativistic core potentials, and lighter ones no relativity.", "search": "The learned potential OrbMol-v2 searched each molecule's shapes, conformers and spins. It sought the path from random guesses with the bonds half made, and by drawing the free molecules together, and followed each saddle down on both sides. Isomers of one complex are taken to interconvert freely.", "structures": "The lowest few forms of each molecule and the lowest path's saddles were relaxed in ωB97X-D3(BJ), in def2-TZVP with def2-SVP on C and H. So were that path's intermediates, and the reactants' complex and the deepest one where the potential binds them by over 34 kJ/mol, in one whole spin. That functional also gave the harmonic vibrations (by finite differences), the dipoles, the Mayer bond orders and the Hirshfeld charges, whose free atoms are spherical, spin-restricted Hartree–Fock ones.", "energies": "Single points on those structures in def2-TZVPD, with no counterpoise correction. ωB97M-V is the main method, and each molecule has the spin that is lowest in it. Open shells are unrestricted, and so is a singlet saddle, pair's complex or molecule with a partly filled d shell, where ωB97X-D3(BJ) finds that lower. Those states were tested for stability only in that functional, from which the others start. The d⁰ molecules of Cr, Ru and Os were tested too, unless a doubt says otherwise, but are taken as open shells only where all four functionals prefer that by 8 kJ/mol or more, since exact exchange favours it. Other singlet molecules are restricted and untested. r²SCAN has no exact exchange, and usually puts barriers too low. Spin–orbit coupling is left out, but for the levels of free O, OH and halogen atoms, which are from separate first-order PBE0 runs in our DFT code.", "CCSD(T)": "On restricted Hartree–Fock orbitals with a frozen core, in def2-TZVPP, plus MP2's change on going to def2-QZVPP. It isn't extrapolated to a complete basis. Transition metals' outer s and p shells, and the d shells of Ga to Br and In to I, are correlated in these valence bases with no counterpoise correction, which overbinds their saddles and complexes (by up to 26 kJ/mol, or 39%, in a few tests in MP2).", "thermal_terms": "Ideal gases at 1 bar, of rigid rotors with unscaled harmonic vibrations, each in one conformer. The entropy of modes under about 100 cm⁻¹ is damped by Grimme's formula. All the methods share these terms.", "rates": "Transition-state theory from the free reactants over each saddle, with Eckart's tunnelling. That is in series with their meeting, as hard spheres 5 Å across, and with the products' parting, by detailed balance with such a meeting (or for a single product, with its falling apart at kT/h). They're forward rates, in the limit of high pressure, with any complex in a steady state. An error of 10 kJ/mol changes one eightfold at 300 °C. The shared entropies' error can be tenfold too, and isn't in the spread."}, "known_errors": ["Against measurements on small molecules, ωB97M-V missed three of our five marks. Its reaction enthalpies are off by 7 kJ/mol on average (8%) in 27 cases with no transition metal, which passed, and by 20 (24%) in 14 with one, which missed. Its 16 rates of abstraction are off threefold on average, which passed. Its 12 other rates are off twentyfold, and their changes between like cases by 106%, which missed. The worst are its only two of transition metals: Ti(NMe2)4 with NH3 is ten million times too slow, for no known reason, and Fe(CO)4 with H2, which changes spin, 20,000 times too fast. Its 20 activation energies are off by 7 kJ/mol (42%), which missed. In that order CCSD(T), which lacks that Ti case, is off by 6%, 16%, elevenfold, eightfold and 21%. Four more cases have no calculated rate. Nearly all the rates are of silanes and germanes, and none is of Mo, W, Ru, Rh or Ir, nor of an exchange between centres, a silylation, an addition to an oxo or a transfer of O.", "In 47 random cases with a rate, most of them small, a separate search from other random starts gave one over ten times higher in 1 (2%), by 300,000 times, and over ten times lower in 2.", "DFT refines only the potential's lowest saddle for a stage, unless that fails. "], "molecules": {"AlCl3": {"spin": "singlet", "reacting_bonds": ["Al–Cl 2.07 Å, order 1.27"], "charges_e": ["Al +0.54"], "dipole_D": 0.0, "symmetry_number": 6}, "SiCl3": {"spin": "doublet", "dipole_D": 0.59, "symmetry_number": 3}, "AlCl2": {"spin": "doublet", "charges_e": ["Al +0.41"], "dipole_D": 1.52, "symmetry_number": 2}, "SiCl4": {"spin": "singlet", "reacting_bonds": ["Si–Cl 2.02 Å, order 1.25"], "charges_e": ["Si +0.34"], "dipole_D": 0.01, "symmetry_number": 12}}, "reaction_enthalpy_at_298_K_kJ_mol": {"ωB97M-V": 25.1, "PW6B95-D3(BJ)": 26.3, "PBE0-D3(BJ)": 24.2, "r²SCAN-D4": 30.8, "CCSD(T)": 27.1, "range": "6.6 kJ/mol, 25% of their mean size", "signs": "agree"}, "of_which_zero_point_kJ_mol": 0.5, "reaction_entropy_at_298_K_J_mol_K": -12.0, "ωB97M-V_reaction_free_energy_at_1_bar_kJ_mol": {"100 °C": 29.6, "200 °C": 30.8, "300 °C": 32.0, "400 °C": 33.2}, "paths": [{"whole_spin": "doublet", "tries": 264, "path": "The lowest found. A lower one may exist.", "stages": [{"saddle_between": "the reactants' complex and the products' complex, by descents in DFT", "imaginary_mode_cm-1": "135i", "enthalpy_over_the_free_reactants_at_298_K_kJ_mol": {"ωB97M-V": 37.9, "PW6B95-D3(BJ)": 29.6, "PBE0-D3(BJ)": 22.8, "r²SCAN-D4": 31.0, "CCSD(T)": 44.0, "range": "21.2 kJ/mol, 64% of their mean size", "signs": "agree"}, "of_which_zero_point_kJ_mol": 2.2, "entropy_at_298_K_J_mol_K": -168.6, "parting": ["Al–Cl 2.52 Å, order 0.38"], "forming": ["Si–Cl 2.09 Å, order 1.00"], "other_bonds_between_the_two": ["Al–Si 2.95 Å, order 0.29"], "charge_on_the_first_reactants_atoms_e": -0.11, "spin_on_them": 0.74, "structure_Å": "Al 0.00 0.00 0.00; Cl 2.08 -0.28 -0.15; Cl -0.70 -1.91 1.49; Cl -1.18 -0.32 -1.71; Cl -2.05 -1.16 4.29; Si -1.26 -0.26 2.65; Cl 0.33 0.80 3.31; Cl -2.77 0.80 1.82"}], "lowest_complexes_found": [{"what": "the reactants' complex", "enthalpy_over_the_free_reactants_at_298_K_kJ_mol": {"ωB97M-V": -40.4, "PW6B95-D3(BJ)": -44.0, "PBE0-D3(BJ)": -42.8, "r²SCAN-D4": -39.0, "range": "5.0 kJ/mol, 12% of their mean size", "signs": "agree"}, "entropy_at_298_K_J_mol_K": -151.8, "parting": ["Al–Cl 2.10 Å, order 1.14"], "forming": ["Si–Cl 3.35 Å, order 0.07"], "other_bonds_between_the_two": ["Al–Cl 2.42 Å, order 0.47"], "charge_on_the_first_reactants_atoms_e": -0.22, "spin_on_them": 0.09}]}], "rates": {"°C": [100, 200, 300, 400], "log10_rate_constant_cm3_per_molecule_and_s": {"ωB97M-V": [-20.7, -19.5, -18.7, -18.1], "PW6B95-D3(BJ)": [-19.5, -18.6, -17.9, -17.5], "PBE0-D3(BJ)": [-18.6, -17.8, -17.3, -17.0], "r²SCAN-D4": [-19.7, -18.7, -18.1, -17.6], "CCSD(T)": [-21.5, -20.2, -19.3, -18.6], "range": [2.9, 2.4, 2.0, 1.6]}, "ωB97M-V_log10_chance_per_collision": [-11.1, -10.0, -9.2, -8.7], "ωB97M-V_limited_at_300_°C_by": "a saddle", "ωB97M-V_tunnelling_factor_at_the_highest_saddle": [1.0, 1.0, 1.0, 1.0]}, "run_times": ["search over shapes, conformers and spins, with the learned potential OrbMol-v2, 4 runs (3 to 5 atoms): 9 to 13 s each on 4 vCPUs (AMD EPYC, Intel Xeon).", "ωB97X-D3(BJ) relaxations and vibrations, and single points in four functionals, in PySCF, 3 runs (3 to 4 atoms): 68 to 217 s each on 4 vCPUs (AMD EPYC).", "ωB97X-D3(BJ) relaxations and vibrations, and single points in four functionals, in PySCF (5 atoms): 105 s on 8 vCPUs (AMD EPYC).", "search for a reaction's path, with the learned potential OrbMol-v2, 2 runs (8 atoms): 152 to 228 s each on 16 vCPUs (AMD EPYC).", "ωB97X-D3(BJ) saddle search and vibrations, and single points in four functionals, in PySCF (8 atoms): 3,691 s on 8 vCPUs (AMD EPYC).", "ωB97X-D3(BJ) relaxation of a complex, its vibrations, and single points in four functionals, in PySCF (8 atoms): 1,503 s on 8 vCPUs (AMD EPYC).", "CCSD(T) in a triple-zeta basis, and MP2 in that and a quadruple-zeta one, in PySCF (8 atoms): 5,659 s on 32 vCPUs (Intel Xeon).", "CCSD(T) in a triple-zeta basis, and MP2 in that and a quadruple-zeta one, in PySCF, 2 runs (3 to 4 atoms): 81 to 82 s each on 4 vCPUs (AMD EPYC).", "CCSD(T) in a triple-zeta basis, and MP2 in that and a quadruple-zeta one, in PySCF, 2 runs (4 to 5 atoms): 164 to 302 s each on 8 vCPUs (AMD EPYC)."]}